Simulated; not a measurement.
{"subject": "a clean grain boundary", "material": "TaN (WC type)", "boundary": "(33-65) twin boundary", "method": "Plane-wave PAW DFT in our DFT code, at 0 K, without vibrations or spin–orbit coupling. The cell is a periodic bicrystal of 132 atoms, with two equivalent boundaries about 13 Å apart. r²SCAN relaxed its atoms (to 0.01 eV/Å, from a shaken start in place of the program's test for saddles) and its third vector, with the other two held at r²SCAN's bulk lattice. The boundary's energy is the bicrystal's excess over the perfect crystal, on the same k-points in the plane. The work of separation is the energy to part one boundary into two faces in the same repeat, so it has no plastic work and no larger reconstruction. The faces are as the cut leaves them, and may keep part of the boundary. r²SCAN relaxed the faces on a coarser mesh, and their energy is on the bicrystal's. The values in PBEsol and RPBE are single points on r²SCAN's structures, scaled evenly to each method's own bulk volume. The bicrystal's mesh has 56 k-points, a Gaussian smearing of 0.15 eV is extrapolated to none, and the smooth cutoff's middle is 510 eV in r²SCAN, 480 eV in PBEsol and 480 eV in RPBE. The search for lower electronic states was on for these energies.", "search": "Potentials only proposed the structures. 5,486 trials, many with annealing, varied the grains' slide and the boundary's number of atoms, in one coincidence cell alone, at the crystal's own composition. Most ran on the learned potential NEP89, and the learned potential PET-MAD ranked the best. The first two searches, which were independent, did not end on the same energy. r²SCAN relaxed 4 candidates, and this is the lowest that ended soundly, or the simplest within 0.003 J/m² plus 0.7% of it. The cut is the weakest that the potential found among 106 flat and wavy ones.", "lab_check": "Our energies of conducting compounds' boundaries have no lab check, as we found no usable measurement.", "our_tests": "These are of samples from all our crystals. Of 62 boundaries searched again, about three times as long and from other seeds, 4 fell by 3 to 5% in energy and no other by over 1%. In 30, grains 1.7 times as thick changed the energy by 1.3% on average (at most 6.5%), and the excess volume by 0.03 Å (10% of its mean). Relaxing 13 again, with no symmetry and the program's own tolerances and test for saddles, left 12 within 0.5%, while one grain of the other transformed. On six, VASP's r²SCAN was within 3% of our DFT code's in the work of separation, and in the energy within 4%, or 0.003 J/m² for a twin of 0.02.", "doubts": ["Its work of separation is an upper bound, as a larger repeat or a further search may find a weaker cut.", "Some of these results are doubtful; see the notes after them."], "geometry": {"relation": "The upper grain is the lower one turned by 180° about the boundary's normal.", "disorientation_deg": 97, "lower_grain's_directions": {"x": "[1-100]", "y": "[5 5 -10 -18]"}, "r²SCAN_lattice_constants_A": [2.937, 2.937, 2.885], "in_series": ["twins by 180° on planes through [1-100], at 99° (twice the plane's angle to (0001))"]}, "boundary_energy_J_m2": {"r²SCAN": 3.364, "PBEsol": 3.491, "RPBE": 2.813}, "work_of_separation_J_m2": {"r²SCAN": 3.84, "PBEsol": 4.07, "RPBE": 3.02}, "agreement": "The methods agree on the sign of the boundary's energy, and span 20% of r²SCAN's value. The methods agree on the sign of the work of separation, and span 27% of r²SCAN's value.", "r²SCAN_plain_faces": {"about": "r²SCAN relaxed the perfect crystal's slab, 14 Å thick or more and in its smallest repeat, at the flat cut on this plane that the potential found weakest. Where the grains' planes differ, it's the mean of their two slabs. The work to those faces is the work of that cleaving less the boundary's energy.", "work_of_cleaving_the_perfect_crystal_J_m2": 6.87, "work_of_separation_to_those_faces_J_m2": 3.51}, "r²SCAN_form": {"about": "A bond joins unlike atoms within 2.78 Å, so any between like atoms go uncounted. An atom is disturbed if its nearest shells, of twelve or more atoms, lie, as a root mean square, over a tenth of the shortest bond from their places in either grain. A hole's radius is the distance from its middle to the nearest nucleus. Counts are for one boundary.", "excess_volume_A3_per_A2": 0.81, "repeat_in_coincidence_cells": 1, "repeat's_area_A2": 57.7, "the_boundary's_plane_is": "no mirror or glide plane", "disturbed_atoms_per_nm2": 58.9, "net_bonds_missing_per_nm2": 27.7, "bonds_cut_in_separation_per_nm2": 17.3, "shortest_distances_A": {"bicrystal": {"N–N": 2.65, "N–Ta": 1.94, "Ta–Ta": 2.65}, "bulk": {"N–N": 2.88, "N–Ta": 2.23, "Ta–Ta": 2.88}}, "roomiest_hole's_radius_A": {"bicrystal": 2.19, "bulk": 1.84}}, "r²SCAN_sites": {"about": "The 12 most disturbed of the boundary's unlike sites, and then the bulk's.", "columns": ["element", "height_over_the_boundary_A", "in_each_repeat", "bonds", "shortest_bond_A", "mean_bond_A", "voronoi_volume_A3", "bader_charge_e", "moment_muB"], "rows": [["Ta", -0.36, 1, 4, 2.04, 2.22, 14.3, 1.57, 0.02], ["Ta", 1.1, 1, 4, 2.03, 2.12, 13.7, 1.52, 0.01], ["Ta", -0.58, 1, 3, 1.94, 2.18, 14.9, 1.04, -0.01], ["N", -0.35, 1, 4, 1.94, 2.08, 13.1, -1.72, 0.0], ["N", -0.06, 1, 4, 2.03, 2.06, 12.3, -1.59, 0.0], ["Ta", 0.18, 1, 4, 2.11, 2.16, 13.2, 1.53, 0.01], ["N", 1.61, 1, 5, 2.05, 2.26, 13.4, -1.71, 0.0], ["Ta", -2.16, 1, 5, 2.12, 2.24, 13.1, 1.74, 0.0], ["N", -0.74, 1, 5, 2.11, 2.13, 11.2, -1.72, 0.0], ["Ta", -1.71, 1, 4, 2.11, 2.17, 12.5, 1.11, 0.0], ["Ta", 1.29, 1, 6, 2.03, 2.26, 11.7, 2.04, 0.01], ["N", 1.32, 1, 5, 2.18, 2.21, 12.4, -1.7, 0.0], ["Ta", "bulk", null, 6, 2.23, 2.23, 10.8, 1.66, 0.0], ["N", "bulk", null, 6, 2.23, 2.23, 10.8, -1.66, 0.0]]}, "r²SCAN_other_forms": [{"repeat_in_coincidence_cells": 1, "boundary_energy_J_m2": 3.48, "excess_volume_A3_per_A2": 0.96}, {"repeat_in_coincidence_cells": 1, "boundary_energy_J_m2": 3.481, "excess_volume_A3_per_A2": 0.73}], "r²SCAN_structure": {"about": "The relaxed bicrystal, in Cartesian Å. One boundary lies at z = 13.13, and the other at about 0.", "cell": [[5.086, 0.0, 0.0], [-2.543, 11.349, 0.0], [0.0, 0.0, 26.256]], "atoms": ["Ta 0.21 9.94 0.18", "N -1.50 8.85 0.99", "Ta -0.40 6.78 1.10", "Ta -2.19 11.08 1.12", "Ta 0.18 3.71 1.29", "N 1.24 1.75 1.32", "N 1.18 5.58 1.61", "N 1.24 10.05 2.05", "Ta 2.92 0.73 2.24", "N 3.80 2.74 2.55", "Ta 2.87 4.80 2.62", "N -1.36 6.75 2.91", "Ta 2.87 8.83 2.95", "N -1.32 10.88 3.16", "Ta 0.38 1.65 3.33", "N 1.22 3.67 3.55", "Ta 0.39 5.72 3.70", "N 1.27 7.77 3.97", "Ta 0.39 9.81 4.05", "N 3.77 0.53 4.29", "Ta 2.93 2.59 4.49", "N 3.79 4.63 4.68", "Ta 2.93 6.68 4.85", "N -1.31 8.73 4.99", "Ta -2.16 10.77 5.19", "N 1.23 1.47 5.40", "Ta 0.40 3.54 5.59", "N 1.24 5.59 5.78", "Ta 0.40 7.63 5.95", "N 1.23 9.69 6.13", "Ta 2.92 0.38 6.33", "N 3.78 2.44 6.54", "Ta 2.94 4.49 6.72", "N -1.30 6.53 6.90", "Ta 2.93 8.58 7.07", "N -1.31 10.63 7.24", "Ta 0.38 1.34 7.44", "N 1.24 3.39 7.64", "Ta 0.41 5.44 7.84", "N 1.24 7.48 8.02", "Ta 0.38 9.53 8.19", "N 3.75 0.25 8.37", "Ta 2.92 2.32 8.61", "N 3.78 4.36 8.80", "Ta 2.94 6.39 8.97", "N -1.30 8.43 9.11", "Ta -2.18 10.45 9.26", "N 1.20 1.20 9.48", "Ta 0.36 3.26 9.69", "N 1.29 5.32 9.81", "Ta 0.42 7.34 10.10", "N 1.21 9.41 10.25", "Ta 2.87 0.11 10.44", "N 3.79 2.26 10.65", "N -1.34 6.32 10.94", "Ta 2.82 4.23 10.96", "Ta 2.91 8.32 11.19", "N -1.28 10.29 11.20", "Ta 0.27 0.87 11.42", "N 1.24 7.47 12.21", "N 3.67 0.06 12.39", "Ta 0.29 9.40 12.46", "Ta 0.06 3.27 12.55", "Ta -0.43 6.37 12.77", "N 1.97 3.53 12.78", "N -1.32 8.19 13.06", "Ta 2.33 1.41 13.31", "N 4.05 2.50 14.12", "Ta 2.94 4.57 14.23", "Ta 4.74 0.27 14.25", "Ta 2.36 7.64 14.42", "N 1.31 9.60 14.44", "N 1.37 5.77 14.74", "N 1.30 1.30 15.18", "Ta -0.38 10.62 15.37", "N -1.25 8.61 15.68", "Ta -0.33 6.55 15.75", "N 3.91 4.60 16.03", "Ta -0.33 2.52 16.08", "N 3.86 0.47 16.29", "Ta 2.16 9.70 16.46", "N 1.32 7.68 16.68", "Ta 2.16 5.63 16.83", "N 1.27 3.58 17.10", "Ta 2.15 1.54 17.18", "N -1.23 10.82 17.41", "Ta -0.39 8.75 17.61", "N -1.24 6.72 17.80", "Ta -0.39 4.67 17.98", "N 3.85 2.62 18.12", "Ta 4.71 0.58 18.32", "N 1.32 9.87 18.53", "Ta 2.15 7.81 18.72", "N 1.30 5.76 18.91", "Ta 2.14 3.72 19.08", "N 1.32 1.66 19.26", "Ta -0.38 10.96 19.46", "N -1.23 8.91 19.66", "Ta -0.40 6.86 19.85", "N 3.84 4.81 20.03", "Ta -0.39 2.77 20.20", "N 3.86 0.71 20.37", "Ta 2.17 10.01 20.57", "N 1.30 7.96 20.77", "Ta 2.13 5.91 20.97", "N 1.30 3.87 21.15", "Ta 2.16 1.82 21.32", "N -1.21 11.10 21.50", "Ta -0.38 9.03 21.74", "N -1.24 6.99 21.92", "Ta -0.40 4.96 22.09", "N 3.84 2.92 22.24", "Ta 4.72 0.90 22.39", "N 1.34 10.15 22.61", "Ta 2.18 8.09 22.82", "N 1.25 6.03 22.94", "Ta 2.13 4.01 23.22", "N 1.34 1.93 23.38", "Ta -0.33 11.24 23.56", "N -1.25 9.08 23.78", "N 3.88 5.03 24.07", "Ta -0.28 7.12 24.09", "Ta -0.37 3.03 24.32", "N 3.83 1.05 24.33", "Ta 2.27 10.48 24.55", "N 1.31 3.88 25.34", "N -1.13 11.29 25.52", "Ta 2.26 1.95 25.59", "Ta 2.48 8.08 25.67", "Ta 2.97 4.98 25.90", "N 0.57 7.82 25.91", "N 3.86 3.15 26.19"]}, "notes_on_the_results": {"doubts": ["Few or none of the search's random starts led straight to this form, so a lower one may well exist.", "In r²SCAN the bicrystal is spin-polarised.", "In r²SCAN, PBEsol and RPBE the cleaved cell is spin-polarised."]}, "run_times": ["search for the boundary's low forms, on the learned potential NEP89 (in LAMMPS) and the learned potential PET-MAD, 4 runs: 1,291 to 1,908 s each on 16 vCPUs (AMD EPYC, Intel Xeon).", "r²SCAN relaxation of the bulk, in our DFT code (2 atoms): 33 s on 16 vCPUs (AMD EPYC).", "r²SCAN relaxation of one form of the boundary, with single points of it and of the perfect crystal, in our DFT code (132 atoms): 2,570 s on 32 vCPUs (AMD EPYC 9755).", "r²SCAN relaxation of one form of the boundary, with single points of it and of the perfect crystal, in our DFT code, 3 runs (128 atoms): 3,218 to 4,961 s each on 16 vCPUs (AMD EPYC 9755, Intel Xeon).", "r²SCAN single points of the bicrystal and the perfect crystal, in our DFT code (132 atoms): 9,531 s on 32 vCPUs (Intel Xeon).", "search for the weakest cut, on the learned potential PET-MAD (132 atoms): 145 s on 16 vCPUs (Intel Xeon).", "r²SCAN relaxation and single point of the cleaved cell, in our DFT code, in which at least one calculation stopped for want of memory (132 atoms): 17,818 s on 32 vCPUs (AMD EPYC).", "r²SCAN relaxation and single point of the cleaved cell, in our DFT code, 2 runs (76 to 132 atoms): 141 to 739 s each on one H100.", "PBEsol relaxation of the bulk, in our DFT code (2 atoms): 27 s on 16 vCPUs (AMD EPYC).", "PBEsol single points of the bicrystal and the perfect crystal, in our DFT code (70 atoms): 76 s on one H100.", "PBEsol single point of the cleaved cell, in our DFT code (132 atoms): 116 s on one H100.", "RPBE relaxation of the bulk, in our DFT code (2 atoms): 26 s on 16 vCPUs (AMD EPYC).", "RPBE single points of the bicrystal and the perfect crystal, in our DFT code (132 atoms): 73 s on one H100.", "RPBE single point of the cleaved cell, in our DFT code (132 atoms): 118 s on one H100.", "r²SCAN single points of the bicrystal and the perfect crystal, in our DFT code, 2 runs (128 atoms): 97 to 187 s each on one H100.", "search for the perfect crystal's weakest flat cut, on the learned potential PET-MAD (76 atoms): 41 s on 8 vCPUs (Intel Xeon)."]}